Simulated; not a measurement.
{"formula": "Fr2PbCl4", "space_group": "I4/mmm", "property": "orbital make-up of the electronic states", "method": {"name": "r²SCAN+rVV10, with Löwdin's projections of the states", "program": "our DFT code", "known_error": "In our tests on 61 crystals, our DFT code and VASP agreed within 0.05 eV on a centre and 1 point on a share nine times in ten, but another choice of orbitals often changes a share by 10 to 60% of itself, and typically moves a centre by 0.1 eV, or by 0.3 for an early metal's d and 0.7 for a metal's p."}, "notes": ["Our DFT code projects the states on free atoms' orbitals, made orthogonal by Löwdin's method, and our own script averages over energy, so counts and shares are approximate.", "A shell's centre is the mean energy of the middle 80% of its filled states, over all its element's atoms, and its marks are the means around their 10% and 90% points. Its count includes its share of the bonds, so a formally empty shell has one too.", "Energies are from the valence-band top, and states are counted down to −17 eV. A shell may have gaps between its marks, so its centre is a mean and needn't be a level. Weight in a distant band can pull a mark far out, and the centre too.", "The shares of the highest filled and the lowest empty state are means over any states that are degenerate with them. Those within 0.3 eV can differ, since a flatter band nearby can outweigh that state.", "The rest of the states lies in shells that aren't named, such as most elements' outer s, or in no orbital, as between the atoms. Most metals' empty p shells aren't projected on, so their neighbours' counts and shares take in part of that weight.", "These states are calculated without spin–orbit coupling, which would split Pb 6p.", "The remaining notes are on the crystal's structure and ground state.", "Nearly all the compounds of Fr from which the hull is built are copies of like elements' compounds, so a missing competing phase is likelier than usual.", "Without spin–orbit coupling, the gap in r²SCAN+rVV10 of a halide of Tl or Pb is typically about 10% too narrow.", "With spin–orbit coupling a gap in r²SCAN+rVV10 is usually too narrow, so it needn't be nearer the real one than the gap without."], "values": {"filled_shells": {"Pb 6s": {"electrons_per_atom": 1.9, "centre_eV": -6.45, "lower_mark_eV": -9.2, "upper_mark_eV": -0.9}, "Pb 6p": {"electrons_per_atom": 1.3, "centre_eV": null, "lower_mark_eV": null, "upper_mark_eV": -2.5}, "Cl 3p": {"electrons_per_atom": 5.6, "centre_eV": -2.39, "lower_mark_eV": -4.0, "upper_mark_eV": -1.6}}, "shares_within_0.3_eV_of_the_valence_band_top_percent": {"Cl 3p": 65, "Pb 6s": 30, "Pb 6p": 2, "the rest": 2}, "shares_within_0.3_eV_of_the_conduction_band_bottom_percent": {"Pb 6p": 79, "Cl 3p": 4, "the rest": 16}, "shares_of_the_highest_filled_state_percent": {"Cl 3p": 67, "Pb 6s": 32, "the rest": 2}, "shares_of_the_lowest_empty_state_percent": {"Pb 6p": 79, "Cl 3p": 2, "the rest": 19}}, "structure": {"cell": {"a": 5.603, "c": 17.546}, "sites": [["Fr", "4e", 0, 0, 0.3594], ["Pb", "2a", 0, 0, 0], ["Cl", "4c", 0, 0.5, 0], ["Cl", "4e", 0, 0, 0.163]], "relaxed_in": "r²SCAN+rVV10", "starting_structure": "a guess, made by putting other elements into another crystal's structure, with its cell estimated from like compounds, by learned potentials and a fit to DFT's volumes"}, "ground_state": {"method": "r²SCAN+rVV10", "program": "our DFT code", "energy_above_hull_meV_per_atom": 17, "magnetic_order": "none"}, "notes_on_the_results": {"notes": ["Part of Pb 6p lies far down, among the s bands, which pull its lower mark down to −15.0 eV, and can pull its centre too, which comes out at −5.61 eV, so neither is given as a value."]}, "run_times": {"this_property": ["Our DFT code, r²SCAN+rVV10 single point with density of states (7 atoms, 5×5×5 k-mesh, 11×11×11 k-mesh for the density of states): 24 s on 16 vCPUs (Intel Xeon)."]}}